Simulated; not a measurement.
{"formula": "Y2TaRu3", "space_group": "Cmmm", "property": "plasma frequency and Fermi velocity", "method": {"name": "r²SCAN", "program": "The DFT code and BoltzTraP2 26.3.1", "known_error": "In our tests on 28 metals, its plasma frequencies missed the measured ones by 13% in the median and were mostly too high, most of all in the magnets Fe and FeSn, at 1.7 and 2.6 times the measured."}, "notes": ["BoltzTraP2 interpolated the bands from 1111 irreducible k-points. The sums over the Fermi surface are at 300 K, without spin–orbit coupling. The plasma frequency is Drude's, unscreened. All electrons are taken to have one mean free path λ, which isn't calculated. Correlations that make electrons heavier are left out."], "structure": {"cell": {"a": 4.65, "b": 13.951, "c": 6.72}, "sites": [["Y", "2a", 0, 0, 0], ["Y", "2d", 0, 0, 0.5], ["Y", "4i", 0, 0.3341, 0], ["Ta", "4j", 0, 0.3315, 0.5], ["Ru", "4l", 0, 0.5, 0.27], ["Ru", "8n", 0, 0.1738, 0.2767]], "relaxed_in": "r²SCAN", "starting_structure": "a guess, made by putting other elements into another crystal's structure, and relaxing or resizing it with learned potentials"}, "values": {"plasma_frequency_eV": 4.66, "rms_fermi_velocity_1e5_m_per_s": 7.43, "resistivity_times_mean_free_path_1e-16_ohm_m2": 17.2, "lowest_plasma_frequency_eV": 4.51, "highest_plasma_frequency_eV": 4.89, "resistivity_times_mean_free_path_along_best_axis_1e-16_ohm_m2": 15.7, "resistivity_times_mean_free_path_along_worst_axis_1e-16_ohm_m2": 18.7}, "ground_state": {"method": "r²SCAN", "program": "dft", "energy_above_hull_meV_per_atom": 0, "magnetic_order": "none"}, "notes_on_the_results": {"notes": ["The plasma frequency is 4.89 eV along a, 4.57 along c and 4.51 along b, with a root mean square of 4.66. On their own k-mesh, these sums have 0.27 states per eV and atom at the Fermi level.", "The resistivity times λ is 15.7 × 10⁻¹⁶ Ω m² along a, 17.4 along c and 18.7 along b, with a harmonic mean of 17.2."]}, "run_times": {"this_property": ["r²SCAN single point with band energies, 7 runs (12 atoms, 192 k-points): from 9 s (bands at 70 k-points) to 39 s (bands at 1,111 k-points) on 16 vCPUs (AMD EPYC), summing to 2.5 min.", "BoltzTraP2, band interpolation and Boltzmann transport, 4 runs (12 atoms, 6 bands): from 3 s (70 irreducible k-points) to 8 s (1,111 irreducible k-points) on 4 vCPUs (AMD EPYC), summing to 21 s.", "Together these used 41 vCPU-minutes."]}}